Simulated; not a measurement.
{"property": "local vibrational modes of a defect", "host": "zinc-blende GaAs", "formula": "GaAs", "defect": "Si on a site of As paired with Zn on a site of Ga", "symbol": "Si_As–Zn_Ga", "charge": "0", "method": "Plane-wave PAW DFT in VASP 6.6.1, in the meta-GGA r²SCAN, was to relax the defect in a supercell, of 64 sites with a 2×2×2 k-mesh, and find its modes by finite displacements. The form and spin that it starts from were the lowest at this charge in HSE06, in a search of many sites, shapes and spins in our DFT code, on an earlier build, in which this charge is stable for some Fermi levels. That leaves out states whose carrier spreads into the host's bands. Such a search misses a lower form in about 4% of cases.", "no_result_in_r²SCAN_in_that_cell": "Its highest filled level and its lowest empty one nearly coincide. So it has no wavenumbers here, which doesn't show that the real defect lacks local modes.", "run_times": ["r²SCAN relaxation, force constants and local modes, in VASP, with no result: 1,271 s on 32 vCPUs (Intel Xeon)."]}